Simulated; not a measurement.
{"material": "Ia-3 In₂O₃(110) on Pnma ScAlO₃(100)", "family": "junctions of semiconductors and insulators", "design": {"substrate": "ScAlO3", "film": "In2O3", "fit": 1}, "method": "One abrupt interface between two stoichiometric slabs in vacuum, at 0 K, with the film strained to the substrate. Indices are on the axes of each space group's standard setting. Each crystal was relaxed beforehand in r²SCAN+rVV10 in VASP. The learned potential PET-MAD ranked its faces and endings, and with D3 chose the arrangement, and but for magnetic metals and some other magnets set the film's thinning and inner displacements and each slab's far face, which DFT holds as they are. r²SCAN+rVV10 in our DFT code (PAW, 480 eV, dipole correction) relaxed up to 6 Å on each side of the interface, and the same atoms of each slab alone, for up to three pairs of endings. The values are those of the pair with the highest work of separation less the cost of its two cuts, which is the potential's less what the bare slabs gain in DFT. Band edges are those of the unstrained bulk crystals in HSE06, plus any spin–orbit shift from r²SCAN in VASP, lined up by the atoms' potentials in each slab's middle, and followed to the interface along any field there.", "check_against_measurements": {"summary": "The valence offsets were compared with published measurements on 103 pairs, whatever face was measured, and the conduction offsets on 40, many of them derived from measured gaps. They were 0.91 and 0.93 eV off (root mean square). Half of the valence offsets were within 0.38 eV, but 19 missed by over 1 eV, and the worst by 3.9 eV. Sorted afterwards, those with a face that is said to be made neutral by a partly filled plane, or with a warning of a field, did no better than predicting no change, and those with a gap of over 6 eV were about 1.2 eV off. The work and the dipole are unchecked. About a fifth of the library was added after this comparison: most of its magnets, ordered alloys and semimetals, every crystal of over 24 atoms, and those with Pr, Nd or a noble gas.", "properties": {"valence offset": {"bar": "missed, with a mean error in a change of 0.92 eV, against a bar of 0.35 and 1.76 for predicting no change", "least_change_taken_as_resolved": "0.95 eV"}, "conduction offset": {"bar": "missed, with a mean error in a change of 0.70 eV, against a bar of 0.35 and 1.42 for predicting no change", "least_change_taken_as_resolved": "0.95 eV"}}}, "warnings": ["Only those faces of In₂O₃ that have small cells were tried, so it may have one of lower energy.", "Nothing tests how far the two crystals would react in time, or whether this interface could be grown. Other faces, endings or oxygen contents can give very different values."], "substrate": {"formula": "ScAlO3", "space_group": "Pnma", "lattice_lengths_A": [5.224, 7.183, 4.926], "face": "(100)", "cells_in_the_ending": 1, "outer_planes_before_relaxing": "O₂, ScO at 0.7 Å, Al₂O at 1.1 Å, Sc at 1.4 Å", "on_the_relaxed_bare_face": "each element's outermost atom lies at a depth of 0.0 Å for O, 0.6 Å for Sc and 0.9 Å for Al", "hse06_gap_eV": 6.54, "r2scan_rvv10_gap_without_spin_orbit_coupling_eV": 5.15, "spin_orbit_coupling_included": false, "bare_ionisation_energy_eV": 7.93, "bare_electron_affinity_eV": 1.39}, "film": {"formula": "In2O3", "space_group": "Ia-3", "lattice_lengths_A": [10.15, 10.15, 10.15], "face": "(110)", "cells_in_the_ending": 1, "outer_planes_before_relaxing": "InO₃, In₃O₂ at 0.4 Å, O at 0.6 Å, In₃O₃ at 2.0 Å", "on_the_relaxed_bare_face": "each element's outermost atom lies at a depth of 0.0 Å for O and 0.3 Å for In", "note": "The lattice lengths are the unstrained crystal's, and the bare levels the strained film's.", "hse06_gap_eV": 2.6, "r2scan_rvv10_gap_without_spin_orbit_coupling_eV": 1.61, "spin_orbit_coupling_included": true, "bare_ionisation_energy_eV": 7.09, "bare_electron_affinity_eV": 4.48}, "fit": "1 cell of In₂O₃(110) on 2 of ScAlO₃(100), with [1-11] along [01-1], in 70.8 Å² and 260 atoms; the film is strained by +0.1% and −2.9% in the plane and +1.6% along its normal", "values": {"valence_offset_eV": 0.41, "conduction_offset_eV": -3.52, "work_of_separation_J_per_m2": 1.89, "shortest_distance_across_A": 2.06, "interface_dipole_eV": -0.43, "alignment": "straddling (type I), with the lower conduction edge in In₂O₃ and the higher valence edge in In₂O₃"}, "standard_errors": {}, "definitions": {"valence_offset_eV": "The film's valence edge less the substrate's.", "conduction_offset_eV": "The film's conduction edge less the substrate's.", "work_of_separation_J_per_m2": "The energy to part the interface into two relaxed slabs, with the film still strained.", "shortest_distance_across_A": "The shortest distance between an atom of the substrate and one of the film.", "interface_dipole_eV": "How far joining raises the film's levels against the substrate's, from where a common vacuum level puts them."}, "search": ["the learned potential PET-MAD, with D3's dispersion, relaxed 32 placings of 2 pairs of endings, and has a work of separation of 1.92 J/m² for this one", "ScAlO₃ ends, before relaxing and in one cell of its face, in O₂, ScO at 0.7 Å, Al₂O at 1.1 Å, Sc at 1.4 Å", "In₂O₃ ends, before relaxing and in one cell of its face, in InO₃, In₃O₂ at 0.4 Å, O at 0.6 Å, In₃O₃ at 2.0 Å"], "other_endings": ["in the same DFT with In₂O₃ ending in In₃O₃, InO₃ at 0.4 Å, InO₃ at 1.8 Å, In₃O₂ at 2.1 Å, which ranks 0.07 J/m² behind: valence offset +0.90 eV, conduction offset −3.03 eV, dipole +0.04 eV and work of separation 1.81 J/m², with a bare ionisation energy of 7.06 eV for In₂O₃ and O–Sc nearest across (its joined cell's furthest atom, of O, moved 0.64 Å)"], "bonding": "shortest distance across 2.06 Å (O–Sc, the film's atom first); contacts within 1.17 times their covalent radii and 0.7 Å of both atoms' shortest: O–Sc 4.2 per nm² at 2.06–2.12 Å, In–O 5.7 per nm² at 2.09–2.17 Å", "structure": {"cell_A": [[4.926, 7.183, 0.0], [-4.926, 7.183, 0.0], [0.0, 0.0, 53.76]], "symbols": "O O Sc O Al Al O Sc O O O O Sc O Al Al O Sc O O O O Sc O Al Al O Sc O O O O Sc O Al Al O Sc O O O O Sc O Al Al O Sc O O O O Sc O Al Al O Sc O O O O Sc O Al Al O Sc O O O O Sc O Al Al O Sc O O O O Sc O Al Al O Sc O O O O Sc O Al Al O Sc O O O O Sc O Al Al O Sc O O O O Sc O Al Al O Sc O O O O Sc O Al Al O Sc O O O O Sc O Al Al O Sc O O In O O O In In O O O In O O In O In In O In O O In O O O In In O O O In O O In O In In O In O O In O O O In In O O O In O O In O In In O In O O In O O O In In O O O In O O In O In In O In O O In O O O In In O O O In O O In O In In O In O O In O O O In In O O O In O O In O In In O In O O", "substrate_atoms": 140, "positions_from_the_learned_potential_A": [[-1.66, 10.62, 7.09], [-1.66, 7.34, 7.09], [2.61, 5.39, 7.69], [0.54, 1.8, 7.62], [4.82, 7.3, 8.04], [-0.1, 3.47, 8.04], [-0.35, 12.57, 8.02], [-2.44, 8.98, 8.1], [1.48, 4.02, 8.93], [1.48, 6.75, 8.93], [-0.92, 10.35, 9.61], [-0.92, 7.61, 9.61], [0.15, 5.39, 10.18], [-3.07, 8.98, 10.28], [-2.48, 7.21, 10.53], [-2.48, 10.75, 10.53], [3.04, 5.39, 10.71], [-0.1, 8.98, 10.94], [0.96, 4.04, 11.58], [0.96, 6.74, 11.58], [-1.52, 10.34, 12.14], [-1.52, 7.62, 12.14], [2.36, 5.39, 12.79], [0.59, 1.8, 12.93], [0.0, 0.0, 13.16], [0.0, 3.59, 13.16], [-0.59, 12.57, 13.38], [-2.36, 8.98, 13.52], [1.52, 4.03, 14.18], [1.52, 6.75, 14.18], [-0.94, 10.34, 14.75], [-0.94, 7.62, 14.75], [0.1, 5.39, 15.41], [-3.05, 8.98, 15.55], [-2.46, 7.18, 15.77], [2.46, 3.59, 15.77], [3.05, 5.39, 16.0], [-0.1, 8.98, 16.14], [0.94, 4.03, 16.79], [0.94, 6.75, 16.79], [-1.52, 10.34, 17.36], [-1.52, 7.62, 17.36], [2.36, 5.39, 18.02], [0.59, 1.8, 18.16], [0.0, 0.0, 18.38], [0.0, 3.59, 18.38], [-0.59, 12.57, 18.61], [-2.36, 8.98, 18.75], [1.52, 4.03, 19.4], [1.52, 6.75, 19.4], [-0.94, 10.34, 20.02], [-0.97, 7.64, 19.95], [0.13, 5.38, 20.58], [-3.03, 8.99, 20.81], [-2.45, 7.18, 21.0], [2.47, 3.64, 21.09], [3.05, 5.38, 21.23], [-0.08, 8.94, 21.33], [0.84, 3.94, 21.89], [0.83, 6.85, 21.85], [-1.59, 10.42, 22.82], [-1.57, 7.63, 22.66], [2.59, 5.36, 24.15], [0.4, 1.77, 23.47], [-4.83, 7.09, 23.45], [0.01, 3.73, 23.44], [-0.39, 12.57, 23.88], [-2.61, 9.02, 24.11], [1.38, 3.77, 24.59], [1.44, 7.01, 24.48], [-1.66, 3.43, 7.09], [3.26, 7.34, 7.09], [-2.31, 5.39, 7.69], [0.54, 8.98, 7.62], [-0.1, 7.3, 8.04], [-0.1, 10.66, 8.04], [-0.35, 5.39, 8.02], [2.49, 8.98, 8.1], [1.48, 11.2, 8.93], [-3.45, 6.75, 8.93], [-0.92, 3.17, 9.61], [4.0, 7.61, 9.61], [0.15, 12.57, 10.18], [1.85, 8.98, 10.28], [2.45, 7.21, 10.53], [2.45, 10.75, 10.53], [-1.88, 5.39, 10.71], [-0.1, 1.8, 10.94], [0.96, 11.22, 11.58], [-3.97, 6.74, 11.58], [-1.52, 3.16, 12.14], [3.4, 7.62, 12.14], [-2.57, 5.39, 12.79], [0.59, 8.98, 12.93], [0.0, 7.18, 13.16], [0.0, 10.77, 13.16], [-0.59, 5.39, 13.38], [2.57, 8.98, 13.52], [1.52, 11.21, 14.18], [-3.4, 6.75, 14.18], [-0.94, 3.16, 14.75], [3.98, 7.62, 14.75], [0.1, 12.57, 15.41], [1.88, 8.98, 15.55], [2.46, 7.18, 15.77], [-2.46, 3.59, 15.77], [-1.88, 5.39, 16.0], [-0.1, 1.8, 16.14], [0.94, 11.21, 16.79], [-3.98, 6.75, 16.79], [-1.52, 3.16, 17.36], [3.4, 7.62, 17.36], [-2.57, 5.39, 18.02], [0.59, 8.98, 18.16], [0.0, 7.18, 18.38], [0.0, 10.77, 18.38], [-0.59, 5.39, 18.61], [2.57, 8.98, 18.75], [1.52, 11.21, 19.4], [-3.4, 6.75, 19.4], [-0.97, 3.14, 19.95], [3.99, 7.61, 20.0], [0.05, 12.57, 20.6], [1.91, 8.97, 20.8], [2.48, 7.13, 21.07], [-2.45, 3.6, 20.98], [-1.85, 5.39, 21.23], [-0.1, 1.83, 21.34], [0.93, 11.2, 21.92], [-3.98, 6.74, 21.94], [-1.54, 3.15, 22.63], [3.4, 7.58, 22.71], [-2.54, 5.38, 23.27], [0.41, 9.0, 23.43], [0.01, 7.07, 23.4], [0.09, 10.85, 23.44], [-0.65, 5.4, 23.83], [2.41, 8.93, 23.99], [1.63, 10.96, 24.45], [-3.31, 6.96, 24.51], [-0.7, 1.41, 46.48], [-0.14, 7.34, 46.66], [0.65, 10.73, 46.67], [2.93, 6.92, 46.6], [-0.58, 12.5, 46.4], [-0.54, 5.35, 46.41], [-2.05, 10.99, 46.38], [-4.21, 7.08, 46.44], [0.02, 3.36, 46.52], [-0.88, 9.25, 46.24], [-2.08, 5.23, 45.04], [2.97, 9.1, 44.9], [1.56, 7.37, 45.02], [-2.49, 8.78, 44.77], [1.54, 10.72, 44.73], [1.56, 3.54, 44.76], [0.67, 5.48, 44.64], [-3.37, 6.89, 44.47], [0.17, 12.38, 44.37], [0.27, 8.99, 44.39], [-0.92, 5.09, 43.12], [-1.98, 10.97, 43.04], [2.44, 7.08, 43.05], [0.25, 3.23, 43.04], [3.66, 8.93, 42.86], [-1.26, 8.93, 42.89], [-4.68, 7.47, 42.78], [-2.48, 3.62, 42.74], [-1.97, 6.88, 42.75], [-0.93, 12.77, 42.63], [0.24, 8.83, 41.4], [0.12, 5.48, 41.33], [1.53, 3.78, 41.32], [0.62, 12.37, 41.13], [-3.39, 7.13, 41.08], [1.54, 7.13, 41.08], [-2.47, 9.08, 41.02], [1.54, 10.49, 40.83], [2.96, 8.79, 40.82], [2.83, 5.43, 40.75], [-0.93, 8.69, 39.5], [0.13, 0.19, 39.4], [0.63, 3.48, 39.4], [-2.09, 6.81, 39.36], [-0.58, 5.34, 39.25], [-0.59, 12.52, 39.25], [-2.1, 3.86, 39.14], [0.63, 7.2, 39.1], [0.14, 10.48, 39.1], [-0.93, 1.98, 39.01], [2.83, 5.24, 37.75], [-1.97, 9.07, 37.68], [-3.38, 7.37, 37.67], [2.46, 8.78, 37.49], [1.54, 3.54, 37.43], [1.54, 10.73, 37.43], [0.61, 12.67, 37.37], [1.53, 6.9, 37.19], [0.12, 5.19, 37.18], [0.24, 1.84, 37.11], [-0.93, 12.28, 35.85], [-1.99, 3.79, 35.76], [-2.48, 7.07, 35.75], [0.24, 10.41, 35.71], [-1.27, 8.93, 35.61], [3.67, 8.93, 35.61], [0.24, 7.45, 35.5], [2.44, 3.6, 35.46], [2.94, 6.89, 35.46], [-0.92, 5.58, 35.36], [0.24, 1.65, 34.11], [0.12, 12.66, 34.04], [1.53, 10.96, 34.02], [0.62, 5.19, 33.84], [1.54, 7.13, 33.78], [-3.39, 7.13, 33.78], [2.45, 9.08, 33.72], [1.54, 3.31, 33.54], [-1.97, 8.79, 33.53], [-2.09, 5.43, 33.46], [-0.93, 1.51, 32.21], [0.13, 7.38, 32.11], [0.63, 10.66, 32.11], [2.83, 6.81, 32.07], [-0.58, 12.52, 31.96], [-0.59, 5.33, 31.96], [-2.1, 11.04, 31.85], [-4.3, 7.2, 31.81], [0.14, 3.29, 31.81], [-0.93, 9.17, 31.71], [-2.09, 5.26, 30.45], [2.96, 9.06, 30.39], [1.55, 7.38, 30.4], [-2.46, 8.78, 30.18], [1.54, 10.73, 30.17], [1.54, 3.52, 30.15], [0.65, 5.48, 30.1], [-3.42, 6.91, 29.91], [0.09, 12.38, 29.89], [0.24, 9.03, 29.8], [-0.9, 5.1, 28.61], [-2.0, 10.94, 28.41], [2.45, 7.11, 28.44], [0.25, 3.18, 28.46], [3.66, 8.92, 28.28], [-1.26, 8.94, 28.28], [-4.7, 7.47, 28.21], [-2.42, 3.55, 28.24], [-1.96, 6.92, 28.19], [-0.96, 12.75, 28.04], [0.18, 8.86, 26.77], [0.12, 5.45, 26.86], [1.46, 3.81, 26.76], [0.69, 12.36, 26.84], [-3.35, 7.03, 26.61], [1.37, 7.12, 26.6], [-2.66, 9.03, 26.22], [1.43, 10.5, 26.49], [2.9, 8.88, 26.0], [2.82, 5.46, 26.15]], "relaxed_positions_A": [[-1.66, 10.62, 7.09], [-1.66, 7.34, 7.09], [2.61, 5.39, 7.69], [0.54, 1.8, 7.62], [4.82, 7.3, 8.04], [-0.1, 3.47, 8.04], [-0.35, 12.57, 8.02], [-2.44, 8.98, 8.1], [1.48, 4.02, 8.93], [1.48, 6.75, 8.93], [-0.92, 10.35, 9.61], [-0.92, 7.61, 9.61], [0.15, 5.39, 10.18], [-3.07, 8.98, 10.28], [-2.48, 7.21, 10.53], [-2.48, 10.75, 10.53], [3.04, 5.39, 10.71], [-0.1, 8.98, 10.94], [0.96, 4.04, 11.58], [0.96, 6.74, 11.58], [-1.52, 10.34, 12.14], [-1.52, 7.62, 12.14], [2.36, 5.39, 12.79], [0.59, 1.8, 12.93], [0.0, 0.0, 13.16], [0.0, 3.59, 13.16], [-0.59, 12.57, 13.38], [-2.36, 8.98, 13.52], [1.52, 4.03, 14.18], [1.52, 6.75, 14.18], [-0.94, 10.34, 14.75], [-0.94, 7.62, 14.75], [0.1, 5.39, 15.41], [-3.05, 8.98, 15.55], [-2.46, 7.18, 15.77], [2.46, 3.59, 15.77], [3.05, 5.39, 16.0], [-0.1, 8.98, 16.14], [0.94, 4.03, 16.79], [0.94, 6.75, 16.79], [-1.52, 10.34, 17.36], [-1.52, 7.62, 17.36], [2.36, 5.39, 18.02], [0.59, 1.8, 18.16], [0.0, 0.0, 18.38], [0.0, 3.59, 18.38], [-0.59, 12.57, 18.61], [-2.36, 8.98, 18.75], [1.52, 4.03, 19.4], [1.52, 6.75, 19.4], [-0.94, 10.35, 20.03], [-0.97, 7.64, 19.95], [0.14, 5.38, 20.58], [-3.03, 8.99, 20.82], [-2.45, 7.18, 21.0], [2.47, 3.64, 21.09], [3.05, 5.38, 21.25], [-0.07, 8.93, 21.33], [0.85, 3.95, 21.9], [0.83, 6.85, 21.86], [-1.59, 10.42, 22.84], [-1.57, 7.63, 22.67], [2.59, 5.35, 24.1], [0.4, 1.77, 23.47], [-4.83, 7.09, 23.46], [0.01, 3.73, 23.44], [-0.38, 12.57, 23.88], [-2.61, 9.01, 24.11], [1.38, 3.76, 24.6], [1.44, 7.01, 24.47], [-1.66, 3.43, 7.09], [3.26, 7.34, 7.09], [-2.31, 5.39, 7.69], [0.54, 8.98, 7.62], [-0.1, 7.3, 8.04], [-0.1, 10.66, 8.04], [-0.35, 5.39, 8.02], [2.49, 8.98, 8.1], [1.48, 11.2, 8.93], [-3.45, 6.75, 8.93], [-0.92, 3.17, 9.61], [4.0, 7.61, 9.61], [0.15, 12.57, 10.18], [1.85, 8.98, 10.28], [2.45, 7.21, 10.53], [2.45, 10.75, 10.53], [-1.88, 5.39, 10.71], [-0.1, 1.8, 10.94], [0.96, 11.22, 11.58], [-3.97, 6.74, 11.58], [-1.52, 3.16, 12.14], [3.4, 7.62, 12.14], [-2.57, 5.39, 12.79], [0.59, 8.98, 12.93], [0.0, 7.18, 13.16], [0.0, 10.77, 13.16], [-0.59, 5.39, 13.38], [2.57, 8.98, 13.52], [1.52, 11.21, 14.18], [-3.4, 6.75, 14.18], [-0.94, 3.16, 14.75], [3.98, 7.62, 14.75], [0.1, 12.57, 15.41], [1.88, 8.98, 15.55], [2.46, 7.18, 15.77], [-2.46, 3.59, 15.77], [-1.88, 5.39, 16.0], [-0.1, 1.8, 16.14], [0.94, 11.21, 16.79], [-3.98, 6.75, 16.79], [-1.52, 3.16, 17.36], [3.4, 7.62, 17.36], [-2.57, 5.39, 18.02], [0.59, 8.98, 18.16], [0.0, 7.18, 18.38], [0.0, 10.77, 18.38], [-0.59, 5.39, 18.61], [2.57, 8.98, 18.75], [1.52, 11.21, 19.4], [-3.4, 6.75, 19.4], [-0.96, 3.14, 19.96], [3.99, 7.61, 20.01], [0.05, 12.57, 20.59], [1.91, 8.97, 20.81], [2.48, 7.12, 21.06], [-2.45, 3.61, 20.98], [-1.84, 5.39, 21.24], [-0.1, 1.83, 21.35], [0.94, 11.21, 21.92], [-3.97, 6.73, 21.95], [-1.54, 3.16, 22.63], [3.4, 7.57, 22.71], [-2.54, 5.39, 23.27], [0.42, 9.0, 23.43], [0.01, 7.07, 23.41], [0.09, 10.85, 23.45], [-0.64, 5.4, 23.84], [2.42, 8.93, 23.99], [1.63, 10.96, 24.46], [-3.31, 6.96, 24.52], [-0.7, 1.41, 46.49], [-0.13, 7.33, 46.67], [0.65, 10.73, 46.67], [2.93, 6.92, 46.6], [-0.58, 12.5, 46.4], [-0.53, 5.35, 46.41], [-2.05, 10.99, 46.38], [-4.2, 7.08, 46.45], [0.02, 3.35, 46.52], [-0.87, 9.24, 46.24], [-2.08, 5.23, 45.05], [2.98, 9.1, 44.9], [1.57, 7.37, 45.02], [-2.49, 8.77, 44.77], [1.55, 10.72, 44.73], [1.57, 3.54, 44.77], [0.68, 5.48, 44.64], [-3.37, 6.89, 44.48], [0.17, 12.38, 44.37], [0.27, 8.99, 44.39], [-0.91, 5.09, 43.13], [-1.98, 10.96, 43.04], [2.44, 7.07, 43.05], [0.26, 3.23, 43.04], [3.66, 8.93, 42.86], [-1.25, 8.93, 42.89], [-4.67, 7.47, 42.78], [-2.48, 3.61, 42.74], [-1.97, 6.88, 42.75], [-0.93, 12.77, 42.63], [0.24, 8.83, 41.4], [0.12, 5.48, 41.33], [1.53, 3.77, 41.32], [0.62, 12.37, 41.14], [-3.39, 7.13, 41.08], [1.54, 7.13, 41.08], [-2.47, 9.08, 41.02], [1.55, 10.49, 40.83], [2.96, 8.78, 40.82], [2.84, 5.43, 40.75], [-0.93, 8.69, 39.5], [0.14, 0.19, 39.4], [0.63, 3.48, 39.4], [-2.09, 6.81, 39.36], [-0.58, 5.33, 39.25], [-0.59, 12.51, 39.25], [-2.1, 3.86, 39.15], [0.63, 7.19, 39.11], [0.14, 10.47, 39.11], [-0.92, 1.98, 39.01], [2.83, 5.24, 37.75], [-1.97, 9.07, 37.68], [-3.38, 7.36, 37.67], [2.46, 8.78, 37.49], [1.54, 3.54, 37.43], [1.54, 10.72, 37.43], [0.62, 12.67, 37.37], [1.53, 6.9, 37.19], [0.12, 5.19, 37.18], [0.24, 1.84, 37.11], [-0.92, 12.28, 35.85], [-1.99, 3.79, 35.76], [-2.48, 7.07, 35.76], [0.25, 10.4, 35.71], [-1.27, 8.93, 35.61], [3.67, 8.93, 35.61], [0.24, 7.45, 35.5], [2.44, 3.6, 35.46], [2.94, 6.89, 35.46], [-0.92, 5.57, 35.36], [0.24, 1.64, 34.11], [0.12, 12.66, 34.04], [1.53, 10.96, 34.03], [0.62, 5.18, 33.84], [1.54, 7.13, 33.78], [-3.39, 7.13, 33.78], [2.46, 9.08, 33.73], [1.55, 3.3, 33.54], [-1.97, 8.78, 33.53], [-2.09, 5.43, 33.46], [-0.93, 1.51, 32.21], [0.14, 7.37, 32.11], [0.63, 10.66, 32.11], [2.83, 6.81, 32.07], [-0.58, 12.52, 31.96], [-0.59, 5.33, 31.96], [-2.1, 11.04, 31.85], [-4.3, 7.19, 31.81], [0.14, 3.29, 31.81], [-0.92, 9.16, 31.71], [-2.09, 5.25, 30.46], [2.96, 9.06, 30.4], [1.55, 7.38, 30.39], [-2.46, 8.77, 30.19], [1.54, 10.72, 30.17], [1.55, 3.52, 30.15], [0.66, 5.48, 30.11], [-3.42, 6.9, 29.91], [0.1, 12.38, 29.89], [0.24, 9.03, 29.81], [-0.89, 5.09, 28.61], [-2.0, 10.94, 28.42], [2.45, 7.11, 28.45], [0.26, 3.18, 28.46], [3.66, 8.92, 28.27], [-1.25, 8.94, 28.27], [-4.69, 7.47, 28.21], [-2.41, 3.55, 28.25], [-1.95, 6.92, 28.2], [-0.96, 12.75, 28.03], [0.2, 8.86, 26.79], [0.13, 5.45, 26.86], [1.47, 3.81, 26.76], [0.7, 12.36, 26.85], [-3.35, 7.03, 26.62], [1.38, 7.11, 26.59], [-2.64, 9.03, 26.23], [1.44, 10.5, 26.49], [2.92, 8.88, 26.01], [2.83, 5.45, 26.14]], "largest_force_eV_per_A": 0.055}, "run_times": ["structure search with the learned potential PET-MAD and D3 (260 atoms): 674 s on 16 vCPUs (Intel Xeon).", "r²SCAN+rVV10 potentials and edges of a bulk crystal in our DFT code, 2 runs (20 to 40 atoms): 5 to 42 s each on 16 vCPUs (AMD EPYC, Intel Xeon).", "HSE06 band edges of a bulk crystal in our DFT code (20 atoms): 11 s on 16 vCPUs (AMD EPYC).", "HSE06 band edges of a bulk crystal in our DFT code (40 atoms): 15 s on 60 vCPUs (AMD EPYC).", "r²SCAN+rVV10 relaxation of a slab in our DFT code, 5 runs (120 to 260 atoms): 71 to 660 s each on 16 vCPUs (Intel Xeon).", "r²SCAN+rVV10 single point of a slab in our DFT code, 2 runs (260 atoms): 294 to 318 s each on 60 vCPUs (Intel Xeon).", "r²SCAN+rVV10 single point of a slab in our DFT code, 3 runs (120 to 140 atoms): 106 to 187 s each on 16 vCPUs (AMD EPYC, Intel Xeon)."]}